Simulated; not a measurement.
{"formula": "Sn3O4", "space_group": "P4_2/mbc", "property": "lattice thermal conductivity", "of": {"temperature_K": 300}, "method": {"name": "the phonons' Boltzmann equation with three-phonon, four-phonon and isotope scattering, and wave-like tunnelling between branches, on forces from r²SCAN", "program": "The DFT code, phono3py 4.13 and FourPhonon 1.3, with our own scripts for the force constants", "known_error": "In our test of r²SCAN near 300 K on 44 crystals that are bonded in three dimensions, it lay typically 13% above single crystals' measured values and 50% above polycrystals', and one in ten was off by a factor of 2."}, "notes": ["The conductivity is a mean over directions, for the perfect lattice as it is at 0 K, whether or not that survives to this temperature.", "The force constants were fitted to the forces in 50 randomly displaced supercells, with Born charges found by perturbation theory with r²SCAN.", "The strongest bonds set the cubic forces' share, which says little of a loosely held atom.", "The carriers' medians are weighted by the heat that each mode carries, and that of the free path needn't be the product of the other two. These medians follow whichever modes still carry the heat, so more scattering can raise them.", "The carriers' speed along a direction is only its part that way, and the figures that name no direction are of the mean.", "Branches are counted from the lowest at each wavevector.", "The phonons' mesh has 225 wavevectors, and a listed mode's share of the heat is that of all its equivalent wavevectors together. The modes nearest Γ also stand for the longer waves that the mesh misses, so their shares, and those of the lowest frequencies, depend on the mesh.", "Tunnelling between branches is in the conductivity, and is left out of the shares of the heat and of the medians.", "An element's sites are numbered in the order in which the structure lists them.", "Wavevectors q are in the reciprocal axes of the conventional cell.", "The values leave out spin–orbit coupling.", "The remaining notes are on the crystal's structure and ground state.", "The gap in r²SCAN is typically 20 to 30% too narrow, by our tests."], "values": {"conductivity_W_per_m_K": 6.9, "conductivity_by_axis_W_per_m_K": {"a": 5.1, "b": 5.1, "c": 10}, "isotopically_pure_conductivity_W_per_m_K": 7.0, "conductivity_in_100_nm_grains_W_per_m_K": 3.8, "conductivity_by_axis_within_one_100_nm_grain_W_per_m_K": {"a": 2.8, "b": 2.8, "c": 5.9}, "frequency_below_which_heat_is_carried_in_100_nm_grains_cm-1": {"50%": 51, "90%": 234}, "percent_of_heat_by_the_lowest_three_branches_in_100_nm_grains": 49, "lattice_thermal_diffusivity_mm2_per_s": 3.4, "isochoric_heat_capacity_MJ_per_m3_K": 2.02, "heat_carriers": {"median_free_path_nm": 88, "median_speed_km_per_s": 2.3, "median_lifetime_ps": 33, "percent_of_heat_capacity_that_carries_half_the_heat": 0.84}, "heat_carriers_along_the_best_direction": {"median_speed_km_per_s": 2.0, "median_lifetime_ps": 31, "percent_of_heat_capacity_that_carries_half_the_heat": 0.54}, "heat_carriers_along_the_worst_direction": {"median_speed_km_per_s": 1.8, "median_lifetime_ps": 33, "percent_of_heat_capacity_that_carries_half_the_heat": 0.31}, "frequency_below_which_heat_is_carried_cm-1": {"50%": 36, "90%": 166}, "percent_of_heat_by_frequency_cm-1": {"0 to 25": 21, "25 to 50": 49, "50 to 75": 10, "75 to 100": 3, "100 to 125": 2, "125 to 150": 4, "150 to 175": 1, "175 to 200": 3, "200 to 225": 1, "225 to 250": 1, "over 250": 5}, "percent_of_heat_by_branch": {"1": 24, "2": 23, "3": 23, "4": 4, "5": 2, "6": 1, "7 to 84": 23}, "modes_that_carry_the_most_heat": [{"branch": 3, "at": "q = (0, 0, 1/9)", "equivalent_wavevectors": 2, "frequency_cm-1": 30, "speed_km_per_s": 4.7, "lifetime_ps": 170, "percent_of_heat": 6.5}, {"branch": 3, "at": "q = (1/5, 0, 1/9)", "equivalent_wavevectors": 8, "frequency_cm-1": 37, "speed_km_per_s": 3.8, "lifetime_ps": 55, "percent_of_heat": 6.0}, {"branch": 3, "at": "q = (1/5, 0, 0)", "equivalent_wavevectors": 4, "frequency_cm-1": 27, "speed_km_per_s": 3.4, "lifetime_ps": 78, "percent_of_heat": 4.3}, {"branch": 1, "at": "q = (1/5, 0, 1/9)", "equivalent_wavevectors": 8, "frequency_cm-1": 23, "speed_km_per_s": 2.2, "lifetime_ps": 110, "percent_of_heat": 4.1}, {"branch": 2, "at": "q = (1/5, 1/5, 1/9)", "equivalent_wavevectors": 8, "frequency_cm-1": 32, "speed_km_per_s": 2.7, "lifetime_ps": 70, "percent_of_heat": 3.6}, {"branch": 2, "at": "q = (1/5, 0, 0)", "equivalent_wavevectors": 4, "frequency_cm-1": 20, "speed_km_per_s": 2.6, "lifetime_ps": 110, "percent_of_heat": 3.5}, {"branch": 2, "at": "q = (1/5, 0, 1/9)", "equivalent_wavevectors": 8, "frequency_cm-1": 23, "speed_km_per_s": 2.3, "lifetime_ps": 77, "percent_of_heat": 3.2}, {"branch": 1, "at": "q = (2/5, 1/5, 1/9)", "equivalent_wavevectors": 16, "frequency_cm-1": 28, "speed_km_per_s": 2.7, "lifetime_ps": 33, "percent_of_heat": 2.7}], "heat_capacity_weighted_anharmonic_linewidth_percent_of_frequency": 1.7, "cubic_forces_at_classical_thermal_displacements_percent_of_harmonic": 17, "four_phonon_percent_of_heat_carrying_phonons_scattering": 8, "tunnelling_percent_of_conductivity": 5}, "structure": {"cell": {"a": 8.679, "c": 6.221}, "sites": [["Sn", "4d", 0, 0.5, 0.25], ["Sn", "8h", 0.1482, 0.1657, 0], ["O", "8g", 0.3314, 0.8314, 0.25], ["O", "8h", 0.1002, 0.6245, 0]], "relaxed_in": "r²SCAN", "starting_structure": "a guess, made by putting other elements into another crystal's structure, and relaxing or resizing it with learned potentials"}, "ground_state": {"method": "r²SCAN", "program": "dft", "energy_above_hull_meV_per_atom": 38, "magnetic_order": "none"}, "notes_on_the_results": {"notes": ["The conductivity would be 9% higher without four-phonon scattering, and 1% lower in the relaxation-time approximation.", "Our own correction for the longest sound waves, which phono3py's mesh samples poorly, gives 14% of the conductivity.", "The grains' walls are taken to scatter every phonon. The conductivity in grains includes 0.33 W/(m K) of tunnelling, which was calculated again with the walls' scattering added to the modes' widths. The values by axis within one grain include tunnelling.", "Tunnelling isn't calculated again for the mean values without four-phonon scattering and with one isotope of each element, but is held at 0.32 W/(m K).", "By the fitted force constants, the lowest optical mode at Γ is 53 cm⁻¹, moving the atoms mostly along c, with 90% of its kinetic energy on Sn (83% on Sn2); and the lowest mode of the waves that double the cell, at M, is 20 cm⁻¹, moving the atoms mostly perpendicular to c, with 86% of its kinetic energy on Sn (50% on Sn2 and 36% on Sn1) and 14% on O. Under 40 cm⁻¹ the fit can be off by tens of cm⁻¹, and can hide a weak instability. A mode can be low because its atoms are heavy, so these shares needn't show which atom is held most loosely.", "A separate calculation of its harmonic spectrum, by frozen waves, found no imaginary mode at its own wavevectors.", "The remaining notes are on the crystal's structure and ground state.", "The crystal's relaxation began in space group Pbam with 28 atoms in the primitive cell, and ended within 0.03 Å of the higher symmetry of space group P4_2/mbc."]}, "run_times": {"this_property": ["Drawing of randomly displaced supercells: 2 s on 4 vCPUs (AMD EPYC).", "r²SCAN single point, 54 runs: from 17 s (112 atoms, 3 k-points) to 2.5 min (140 atoms, 6 k-points) on 16 vCPUs, summing to 37 min.", "r²SCAN DFPT permittivity and Born charges with their ground state (28 atoms, 45 k-points, further k-points of its own for the field's response): 35 s on 16 vCPUs (AMD EPYC).", "phono3py and FourPhonon, phonon Boltzmann transport with three-phonon scattering and randomly sampled four-phonon processes, after a fit of force constants to given forces (28 atoms, 225 three-phonon q-points): 7.9 min on 16 vCPUs (Intel Xeon).", "Together these used 12 vCPU-hours."]}}